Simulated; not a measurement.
{"formula": "Ra2SrOsO6", "space_group": "I4/m", "property": "magnetic ground state among collinear orders", "method": {"name": "r²SCAN", "program": "our DFT code", "known_error": "On oxides and halides that come out as metals without a U in our tests, it told rightly whether a magnet has a net moment or is an antiferromagnet in 25 of 44, and gave moments to 32 of 38 that have no magnetic order."}, "notes": ["The moments are spins alone, and a site's is that within a sphere whose radius is about 0.4 of its atom's shortest bond. That holds only a third to three quarters of a 4d or 5d ion's spin.", "A label such as O1 counts that element's sites, in the structure's order.", "The values with spin–orbit coupling rest on a further run, with no atom moved and the spins started along c. All the others leave it out.", "Nearly all the compounds of Ra from which the hull is built are copies of like elements' compounds, so a missing competing phase is likelier than usual.", "Without a U, r²SCAN can turn an insulating oxide or halide with moments into a metal.", "The magnetic orders were compared without spin–orbit coupling, which is strong on Os, and can change which is lowest.", "r²SCAN can give a metal moments that are too large, or that the real one lacks, and can choose the wrong order."], "caution": "Some of these results are doubtful; see the notes after them.", "values": {"magnetic_order": "antiferromagnetic", "kind_of_order_is_decided_in_this_method": true, "net_moment_μB_per_formula_unit": 0.0, "site_moments_μB": {"Os": [0.87, -0.87], "O1": [0.06, -0.06], "O2": [0.06, -0.06]}, "with_spin_orbit": {"sizes_of_spin_moments_μB": {"Os": 0.83}}, "without_it_on_the_same_k_points": {"sizes_of_spin_moments_μB": {"Os": 0.87}}, "list_of_orders": [{"order": "the ground state's order (spins opposed in half of the Os–Os pairs at 6.12 Å)", "energy_meV_per_magnetic_atom": -6.6}, {"order": "parallel spins", "energy_meV_per_magnetic_atom": 0}, {"order": "spins opposed in 2/3 of the Os–Os pairs at 6.12 Å", "energy_meV_per_magnetic_atom": 9.5}, {"order": "no moments", "energy_meV_per_magnetic_atom": 322}]}, "structure": {"cell": {"a": 6.116, "c": 8.649}, "sites": [["Ra", "4d", 0, 0.5, 0.25], ["Sr", "2a", 0, 0, 0], ["Os", "2b", 0, 0, 0.5], ["O", "4e", 0, 0, 0.2778], ["O", "8h", 0.2754, 0.2801, 0]], "relaxed_in": "r²SCAN", "starting_structure": "a guess, made by putting other elements into another crystal's structure, with its cell estimated from like compounds, by learned potentials and a fit to DFT's volumes"}, "ground_state": {"method": "r²SCAN", "program": "our DFT code", "energy_above_hull_meV_per_atom": 0}, "repeats": [{"of": "relaxation and ground state", "report": ["VASP relaxed Ra₂SrOsO₆ again in r²SCAN, from our DFT code's structure but with its own starting spins, with VASP's own PAW files and energies of the elements. Our DFT code's values are in brackets.", "It has space group Fm-3m, where our DFT code's has space group I4/m (within 0.1 Å of space group Fm-3m), and no atom shifted by more than 0.009 Å within the cell.", "Formation energy: −2.412 eV per atom (−2.404).", "Volume: 16.20 Å³ per atom (16.18).", "Gap: 0.00 eV (0.00).", "Net moment: 0.00 μB per formula unit (0.00).", "Largest site moment: 0.86 μB (0.87).", "Magnetism: undecided, since the lowest states are too close to rank with confidence. One has a net moment of 2.0 μB per formula unit, and the results here are for another, which is antiferromagnetic, with no net moment. Spins are opposed in half of the Os–Os pairs at 6.12 Å and in all at 8.65 Å. The spins form alternating (111) layers, 5.0 Å apart. The moments within atomic spheres, whose radii are about 0.4 of each atom's shortest bond and so grow with it, are Os ±0.86, O ±0.06 μB. With these spins parallel, the net moment is 2.00 μB per formula unit, which counts the spin outside the spheres too.", "This is the lowest state found from eight collinear starts. On the structure relaxed from parallel spins, rougher runs with fewer k-points give the states these energies in meV per Os, by the share of Os–Os pairs that are opposed: this order (half at 6.12 Å), −2.1; parallel, 0; 7/12 at 6.12 Å, +4.4; 2/3 at 6.12 Å, +19.2. With each relaxed and with the full k-points, this state lies 7.0 meV per Os below parallel spins. The list leaves out the state without moments, which lies at +339.", "This order strains the crystal by up to 0.3% and shifts atoms by up to 0.01 Å, which is averaged out in the structure above."], "run_times": {"this_calculation": ["VASP, r²SCAN single point, 9 runs (light settings): from 58 s (10 atoms, 3×3×3 k-mesh, spin-polarised) to 12 min (20 atoms, 64 k-points, spin-polarised) on 4 vCPUs (AMD EPYC), summing to 34 min.", "VASP, r²SCAN single point, 4 runs (64 k-points, spin-polarised, light settings): from 5.6 min (20 atoms) to 2.0 h (40 atoms) on 16 vCPUs (Intel Xeon), summing to 2.5 h.", "The learned potential PET-OMat, finite-difference Hessian to precondition DFT's relaxation, 5 runs: from 10 s (10 atoms) to 15 s (20 atoms) on 4 vCPUs, summing to 58 s.", "VASP, r²SCAN relaxation, 3 runs (10 atoms, spin-polarised): from 9.4 min (300 k-points, 3 steps) to 18 min (8×8×8 k-mesh, 3 steps) on 16 vCPUs, summing to 38 min.", "VASP, r²SCAN relaxation, 2 runs (20 atoms, spin-polarised): 83 min (75 k-points, 12 steps) and 2.0 h (256 k-points, 4 steps) on 32 vCPUs (AMD EPYC).", "VASP, r²SCAN single point with band energies (20 atoms, 256 k-points, bands at 226 k-points, spin-polarised): 43 min on 32 vCPUs (AMD EPYC).", "Together these used 183 vCPU-hours."]}}], "notes_on_the_results": {"notes": ["By their coarse meshes of k-points, the list's energies can be several meV off.", "The crystal's structure is within 0.1 Å of space group Fm-3m.", "Spins are opposed in half of the Os–Os pairs at 6.12 Å and in all at 8.65 Å. The spins form alternating (101) layers, 5.0 Å apart. With its spins parallel, the net moment is 2.00 μB per formula unit, which counts the spin outside the spheres too.", "This is the lowest state found from six collinear starts. The list's distances and energies, per Os, are from rougher runs with fewer k-points, on the structure relaxed from parallel spins. With the two compared states relaxed and with the full k-points, this state lies 7.4 meV per Os below parallel spins.", "In its magnetic order, a distortion strains the crystal by up to 0.2% and shifts atoms by up to 0.02 Å, which is averaged out in the structure that is given.", "Spin–orbit coupling takes the ground state's density of states at the Fermi level from 0.55 to 0.41 per eV per atom."]}}